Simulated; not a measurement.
{"series": "Wet etching of SiF₃–CH₃ by OH⁻", "what_changes": "the number of explicit waters", "about": "These values are gathered from the members' own records, and the series may have further members that aren't given here. A pair of members is compared in the methods that have both. The methods disagree on it if two put it in opposite orders, each by more than any stated margin, and it's otherwise too close to tell if one is within that margin. Signs are counted likewise. A percentage is null where the mean size is within the margin. Agreement between methods doesn't show that they're right.", "quantities": [{"quantity": "the free-energy barrier at 25 °C, in kJ/mol, as the largest rise from the separate reactants, their complex or an intermediate", "methods_and_checks": ["Each cluster is a free molecule, whose name gives the bond that breaks after a dash, or as atoms 1 and 2 of its SMILES, and one step's rate isn't a film's etch rate. The functionals' values are def2-TZVPD single points by PySCF 2.15.1, in SMD water unless another continuum is named, on B3LYP-D4's structures, which a learned potential proposed, and with B3LYP-D4's vibrations. Any CCSD(T) is Psi4 1.11's DLPNO, with MP2's correction to the basis limit and ωB97M-V's solvation. The separate reactants are the cluster alone, and the etchant with its waters, each at 1 mol/L but for water, which is pure. Every method's barrier is along the path whose top is the lowest found by ωB97M-V, though it may start from a minimum beside that path, and every method's highest free energy is on that same path, which needn't be the lowest by the other methods. These calculations missed their check against measurements. ωB97M-V's barriers are 13 kJ/mol (17%) off on average for molecules in water, and order 49 of 53 clearly different pairs rightly, but its differences are about as far off as the measured ones are large. Against films' etch rates it's 27 kJ/mol (30%) off for Si, Ge and their compounds, and 44 (54%) too low for metals' oxides. It orders only 24 of 35 clear pairs of films rightly, and wrongly makes nitride faster than silica in dilute HF, and Ge slower than Si in H₂O₂.", {"for": ["no further water molecules", "1 further water molecule"], "about": "The continuum alone hydrates a small ion too weakly, so with few waters the separate reactants lie too high, by tens of kJ/mol where there are none, and the levels above them are too low. The barrier can still be much higher, with so little water to carry a proton or hydrate the group that leaves."}, "Water's own path also runs in such a bath, so a barrier above water's doesn't mean that this etchant slows the step."], "members": [{"member": "no further water molecules", "note": "Associative.", "ωB97M-V": 152.4, "PBE0-D3(BJ)": 143.8, "r²SCAN-D4": 136.3, "LC-ωPBE-D3(BJ)": 156.7, "CCSD(T)": 153.4, "ωB97M-V in C-PCM": 153.5}, {"member": "1 further water molecule", "note": "Associative.", "ωB97M-V": 145.4, "PBE0-D3(BJ)": 141.9, "r²SCAN-D4": 131.0, "LC-ωPBE-D3(BJ)": 146.1, "CCSD(T)": 154.4, "ωB97M-V in C-PCM": 148.1}, {"member": "2 further water molecules", "note": "Associative.", "ωB97M-V": 141.8, "PBE0-D3(BJ)": 138.4, "r²SCAN-D4": 127.9, "LC-ωPBE-D3(BJ)": 140.1, "CCSD(T)": 150.5, "ωB97M-V in C-PCM": 142.3}, {"member": "3 further water molecules", "note": "Associative.", "ωB97M-V": 140.0, "PBE0-D3(BJ)": 135.2, "r²SCAN-D4": 125.2, "LC-ωPBE-D3(BJ)": 138.6, "CCSD(T)": 148.3, "ωB97M-V in C-PCM": 135.6}, {"member": "4 further water molecules", "note": "Associative.", "ωB97M-V": 136.9, "PBE0-D3(BJ)": 134.7, "r²SCAN-D4": 124.1, "LC-ωPBE-D3(BJ)": 133.2, "CCSD(T)": 145.7, "ωB97M-V in C-PCM": 136.8}, {"member": "6 further water molecules", "note": "Associative.", "ωB97M-V": 138.9, "PBE0-D3(BJ)": 135.0, "r²SCAN-D4": 125.2, "LC-ωPBE-D3(BJ)": 135.8, "ωB97M-V in C-PCM": 140.1}], "agreement": {"margin": 4.0, "all methods": {"on_each_member's_sign": {"agree": 6, "disagree": 0}, "on_each_pair's_order": {"agree": 6, "disagree": 0, "too_close_to_tell": 9}}, "PBE0-D3(BJ) against ωB97M-V": {"on_each_member's_sign": {"agree": 6, "disagree": 0}, "on_each_pair's_order": {"agree": 7, "disagree": 0, "too_close_to_tell": 8}, "mean_difference": -4.4, "mean_absolute_difference_as_percent_of_the_mean_size": 3.1, "mean_absolute_difference_in_changes_between_members_as_percent_of_their_mean_size": 37.0}, "r²SCAN-D4 against ωB97M-V": {"on_each_member's_sign": {"agree": 6, "disagree": 0}, "on_each_pair's_order": {"agree": 8, "disagree": 0, "too_close_to_tell": 7}, "mean_difference": -14.3, "mean_absolute_difference_as_percent_of_the_mean_size": 10.0, "mean_absolute_difference_in_changes_between_members_as_percent_of_their_mean_size": 20.5}, "LC-ωPBE-D3(BJ) against ωB97M-V": {"on_each_member's_sign": {"agree": 6, "disagree": 0}, "on_each_pair's_order": {"agree": 9, "disagree": 0, "too_close_to_tell": 6}, "mean_difference": -0.817, "mean_absolute_difference_as_percent_of_the_mean_size": 1.7, "mean_absolute_difference_in_changes_between_members_as_percent_of_their_mean_size": 52.3}, "ωB97M-V in C-PCM against ωB97M-V": {"on_each_member's_sign": {"agree": 6, "disagree": 0}, "on_each_pair's_order": {"agree": 9, "disagree": 0, "too_close_to_tell": 6}, "mean_difference": 0.167, "mean_absolute_difference_as_percent_of_the_mean_size": 1.2, "mean_absolute_difference_in_changes_between_members_as_percent_of_their_mean_size": 40.5}, "CCSD(T) against ωB97M-V": {"on_each_member's_sign": {"agree": 5, "disagree": 0}, "on_each_pair's_order": {"agree": 5, "disagree": 0, "too_close_to_tell": 5}, "mean_difference": 7.16, "mean_absolute_difference_as_percent_of_the_mean_size": 5.0, "mean_absolute_difference_in_changes_between_members_as_percent_of_their_mean_size": 45.3}}}, {"quantity": "the path's highest free energy above the separate reactants at 25 °C, in kJ/mol", "methods_and_checks": ["Each cluster is a free molecule, whose name gives the bond that breaks after a dash, or as atoms 1 and 2 of its SMILES, and one step's rate isn't a film's etch rate. The functionals' values are def2-TZVPD single points by PySCF 2.15.1, in SMD water unless another continuum is named, on B3LYP-D4's structures, which a learned potential proposed, and with B3LYP-D4's vibrations. Any CCSD(T) is Psi4 1.11's DLPNO, with MP2's correction to the basis limit and ωB97M-V's solvation. The separate reactants are the cluster alone, and the etchant with its waters, each at 1 mol/L but for water, which is pure. Every method's barrier is along the path whose top is the lowest found by ωB97M-V, though it may start from a minimum beside that path, and every method's highest free energy is on that same path, which needn't be the lowest by the other methods. These calculations missed their check against measurements. ωB97M-V's barriers are 13 kJ/mol (17%) off on average for molecules in water, and order 49 of 53 clearly different pairs rightly, but its differences are about as far off as the measured ones are large. Against films' etch rates it's 27 kJ/mol (30%) off for Si, Ge and their compounds, and 44 (54%) too low for metals' oxides. It orders only 24 of 35 clear pairs of films rightly, and wrongly makes nitride faster than silica in dilute HF, and Ge slower than Si in H₂O₂.", {"for": ["no further water molecules", "1 further water molecule"], "about": "The continuum alone hydrates a small ion too weakly, so with few waters the separate reactants lie too high, by tens of kJ/mol where there are none, and the levels above them are too low. The barrier can still be much higher, with so little water to carry a proton or hydrate the group that leaves."}, "Water's own path also runs in such a bath, so a barrier above water's doesn't mean that this etchant slows the step."], "members": [{"member": "no further water molecules", "ωB97M-V": 52.4, "PBE0-D3(BJ)": 46.7, "r²SCAN-D4": 35.0, "LC-ωPBE-D3(BJ)": 56.6, "CCSD(T)": 57.1, "ωB97M-V in C-PCM": 22.3}, {"member": "1 further water molecule", "ωB97M-V": 70.5, "PBE0-D3(BJ)": 73.5, "r²SCAN-D4": 60.2, "LC-ωPBE-D3(BJ)": 72.3, "CCSD(T)": 81.5, "ωB97M-V in C-PCM": 53.0}, {"member": "2 further water molecules", "ωB97M-V": 83.6, "PBE0-D3(BJ)": 88.6, "r²SCAN-D4": 75.5, "LC-ωPBE-D3(BJ)": 85.7, "CCSD(T)": 94.4, "ωB97M-V in C-PCM": 73.8}, {"member": "3 further water molecules", "ωB97M-V": 93.1, "PBE0-D3(BJ)": 98.5, "r²SCAN-D4": 83.7, "LC-ωPBE-D3(BJ)": 97.7, "CCSD(T)": 105.2, "ωB97M-V in C-PCM": 86.2}, {"member": "4 further water molecules", "ωB97M-V": 98.3, "PBE0-D3(BJ)": 102.5, "r²SCAN-D4": 89.8, "LC-ωPBE-D3(BJ)": 100.9, "CCSD(T)": 113.5, "ωB97M-V in C-PCM": 91.5}, {"member": "6 further water molecules", "ωB97M-V": 96.9, "PBE0-D3(BJ)": 101.4, "r²SCAN-D4": 87.5, "LC-ωPBE-D3(BJ)": 102.8, "ωB97M-V in C-PCM": 93.1}], "agreement": {"margin": 4.0, "all methods": {"on_each_member's_sign": {"agree": 6, "disagree": 0}, "on_each_pair's_order": {"agree": 12, "disagree": 0, "too_close_to_tell": 3}}, "PBE0-D3(BJ) against ωB97M-V": {"on_each_member's_sign": {"agree": 6, "disagree": 0}, "on_each_pair's_order": {"agree": 12, "disagree": 0, "too_close_to_tell": 3}, "mean_difference": 2.73, "mean_absolute_difference_as_percent_of_the_mean_size": 5.6, "mean_absolute_difference_in_changes_between_members_as_percent_of_their_mean_size": 19.4}, "r²SCAN-D4 against ωB97M-V": {"on_each_member's_sign": {"agree": 6, "disagree": 0}, "on_each_pair's_order": {"agree": 13, "disagree": 0, "too_close_to_tell": 2}, "mean_difference": -10.5, "mean_absolute_difference_as_percent_of_the_mean_size": 12.8, "mean_absolute_difference_in_changes_between_members_as_percent_of_their_mean_size": 16.3}, "LC-ωPBE-D3(BJ) against ωB97M-V": {"on_each_member's_sign": {"agree": 6, "disagree": 0}, "on_each_pair's_order": {"agree": 12, "disagree": 0, "too_close_to_tell": 3}, "mean_difference": 3.53, "mean_absolute_difference_as_percent_of_the_mean_size": 4.3, "mean_absolute_difference_in_changes_between_members_as_percent_of_their_mean_size": 9.3}, "ωB97M-V in C-PCM against ωB97M-V": {"on_each_member's_sign": {"agree": 6, "disagree": 0}, "on_each_pair's_order": {"agree": 13, "disagree": 0, "too_close_to_tell": 2}, "mean_difference": -12.5, "mean_absolute_difference_as_percent_of_the_mean_size": 15.1, "mean_absolute_difference_in_changes_between_members_as_percent_of_their_mean_size": 52.3}, "CCSD(T) against ωB97M-V": {"on_each_member's_sign": {"agree": 5, "disagree": 0}, "on_each_pair's_order": {"agree": 10, "disagree": 0}, "mean_difference": 10.8, "mean_absolute_difference_as_percent_of_the_mean_size": 13.5, "mean_absolute_difference_in_changes_between_members_as_percent_of_their_mean_size": 19.5}}}]}